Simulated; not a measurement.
{"material": "P6₃/mmc Ta₂GaC(0001) on P-3m1 CaI₂(0001)", "family": "metals on semiconductors and insulators", "design": {"substrate": "CaI2", "film": "Ta2GaC", "fit": 1}, "method": "One abrupt interface between two stoichiometric slabs in vacuum, at 0 K, with the film strained to the substrate. Indices are on the axes of each space group's standard setting. Each crystal was relaxed beforehand in r²SCAN+rVV10 in VASP. The learned potential PET-MAD ranked its faces and endings, and with D3 chose the arrangement, and but for magnetic metals and some other magnets set the film's thinning and inner displacements and each slab's far face, which DFT holds as they are. r²SCAN+rVV10 in our DFT code (PAW, 480 eV, dipole correction) relaxed up to 6 Å on each side of the interface, and the same atoms of each slab alone, for up to three pairs of endings. The values are those of the pair with the highest work of separation less the cost of its two cuts, which is the potential's less what the bare slabs gain in DFT. Band edges are those of the unstrained bulk crystals in HSE06, plus any spin–orbit shift from r²SCAN in VASP, lined up by the atoms' potentials in each slab's middle, and followed to the interface along any field there.", "check_against_measurements": {"summary": "The barriers were compared with published measurements on 249 pairs, whatever face was measured and with a pair's two barriers related by its measured gap, and were 0.45 eV off for electrons and 0.53 for holes (root mean square), with the largest misses on wide gaps. Their differences between two substrates under one metal beat predicting none, though for electrons only narrowly without the gaps of over 5 eV, but those between two metals on one substrate didn't: they were 0.44 eV off against 0.38, though 70% of those measured at 0.2 eV or more had the right sign. The works were compared with those of 62 pairs, mostly from liquid drops on ceramics or glass and then raised by 28% (the median by which the solid metals' calculated surface energies exceed their liquids' measured surface tensions), and were 0.76 J/m² too high on average, most of all on nitrides, SiC and diamond, and their differences were worse than predicting none (1.04 against 0.54 J/m²). The dipole is unchecked. Where two metals' barriers were calculated to differ by 0.65 eV or more, the measured difference was typically a third of that, so a ranking of metals is the calculation's, and may not hold in real contacts. The 25 electron barriers that were calculated at 0.6 eV or less, with 1.5 eV or more for holes, were 0.5 eV too low on average. About a fifth of the library was added after this comparison: most of its magnets, ordered alloys and semimetals, every crystal of over 24 atoms, and those with Pr, Nd or a noble gas. Eleven electron barriers with those metals, seven of them Cr's, were then 0.77 eV off, or 0.43 without Cr on BN, which was 2.2 eV too low. Three more were stopped unfinished.", "properties": {"electron barrier": {"bar": "missed, with an error in a change of substrate of 0.63 eV, against a bar of 0.40 and 1.31 for predicting no change", "least_change_taken_as_resolved": "0.65 eV"}, "hole barrier": {"bar": "missed, with an error in a change of substrate of 0.80 eV, against a bar of 0.40 and 1.71 for predicting no change", "least_change_taken_as_resolved": "0.8 eV"}}, "failed": {"a barrier's change between two metals on one substrate": "an error of 0.44 eV, against a bar of 0.40 and 0.38 for predicting no change", "work of separation": "an error in a change of 1.04 J/m², against a bar of 0.45 and 0.54 for predicting no change"}}, "known_limit": "Against measurements of liquid metals on crystals with a gap, this method's works of separation did worse than predicting no change. They are those of ideal, clean faces, and can be many times the measured ones, above all on diamond, SiC and nitrides.", "warnings": ["Nothing tests how far the two crystals would react in time, or whether this interface could be grown. Other faces, endings or oxygen contents can give very different values."], "caution": "Some of these results are doubtful; see the notes after them.", "substrate": {"formula": "CaI2", "space_group": "P-3m1", "lattice_lengths_A": [4.473, 4.473, 6.988], "face": "(0001)", "cells_in_the_ending": 1, "outer_planes_before_relaxing": "I, Ca at 1.8 Å", "on_the_relaxed_bare_face": "each element's outermost atom lies at a depth of 0.0 Å for I and 1.8 Å for Ca", "hse06_gap_eV": 4.28, "r2scan_rvv10_gap_without_spin_orbit_coupling_eV": 3.91, "spin_orbit_coupling_included": true, "bare_ionisation_energy_eV": 6.77, "bare_electron_affinity_eV": 2.49}, "film": {"formula": "Ta2GaC", "space_group": "P6_3/mmc", "lattice_lengths_A": [3.097, 3.097, 13.534], "face": "(0001)", "cells_in_the_ending": 1, "outer_planes_before_relaxing": "Ta, C at 1.2 Å, Ta at 2.5 Å", "on_the_relaxed_bare_face": "each element's outermost atom lies at a depth of 0.0 Å for Ta, 1.2 Å for C and 4.8 Å for Ga", "note": "The lattice lengths are the unstrained crystal's, and the bare levels the strained film's.", "bare_work_function_eV": 5.23}, "fit": "9 cells of Ta₂GaC(0001) on 4 of CaI₂(0001), with [2-1-10] along [11-20], in 69.3 Å² and 108 atoms; the film is strained by −3.7% and −3.7% in the plane and +3.2% along its normal", "values": {"electron_barrier_eV": 1.25, "hole_barrier_eV": 3.03, "work_of_separation_J_per_m2": 0.46, "shortest_distance_across_A": 2.98, "interface_dipole_eV": 1.49}, "standard_errors": {}, "definitions": {"electron_barrier_eV": "The substrate's conduction edge less the Fermi level.", "hole_barrier_eV": "The Fermi level less the substrate's valence edge.", "work_of_separation_J_per_m2": "The energy to part the interface into two relaxed slabs, with the film still strained.", "shortest_distance_across_A": "The shortest distance between an atom of the substrate and one of the film.", "interface_dipole_eV": "How far joining raises the film's levels against the substrate's, from where a common vacuum level puts them."}, "search": ["the learned potential PET-MAD, with D3's dispersion, relaxed 32 placings of 2 pairs of endings, and has a work of separation of 0.53 J/m² for this one", "CaI₂ ends, before relaxing and in one cell of its face, in I, Ca at 1.8 Å", "Ta₂GaC ends, before relaxing and in one cell of its face, in Ta, C at 1.2 Å, Ta at 2.5 Å"], "other_endings": ["in the same DFT with Ta₂GaC ending in Ga, Ta at 2.1 Å, which ranks 0.32 J/m² behind: electron barrier 1.77 eV, hole barrier 2.51 eV, dipole +0.21 eV and work of separation 0.22 J/m², with a bare work function of 4.48 eV for Ta₂GaC and Ga–I nearest across (its joined cell's furthest atom, of Ga, moved 0.33 Å)"], "bonding": "shortest distance across 2.98 Å (Ta–I, the film's atom first); contacts within 1.17 times their covalent radii and 0.7 Å of both atoms' shortest: Ta–I 14.4 per nm² at 2.98–3.55 Å, Ta–Ca 2.9 per nm² at 3.50–3.52 Å", "structure": {"cell_A": [[8.945, 0.0, 0.0], [-4.473, 7.747, 0.0], [0.0, 0.0, 46.08]], "symbols": "I Ca I I Ca I I Ca I I Ca I I Ca I I Ca I I Ca I I Ca I I Ca I I Ca I I Ca I I Ca I Ga Ta C Ta Ga Ta C Ta Ga Ta C Ta Ga Ta C Ta Ga Ta C Ta Ga Ta C Ta Ga Ta C Ta Ga Ta C Ta Ga Ta C Ta Ga Ta C Ta Ga Ta C Ta Ga Ta C Ta Ga Ta C Ta Ga Ta C Ta Ga Ta C Ta Ga Ta C Ta Ga Ta C Ta Ga Ta C Ta", "substrate_atoms": 36, "positions_from_the_learned_potential_A": [[2.23, 1.29, 6.69], [4.47, 7.74, 8.46], [-0.0, 2.58, 10.23], [2.24, 1.29, 13.7], [0.0, 0.0, 15.48], [0.0, 2.58, 17.26], [2.21, 1.25, 20.54], [8.92, 0.0, 22.29], [-0.0, 2.61, 24.06], [-0.0, 5.16, 6.69], [6.71, 3.87, 8.46], [-2.24, 6.46, 10.23], [0.0, 5.16, 13.7], [6.71, 3.87, 15.48], [-2.24, 6.46, 17.26], [-0.07, 5.2, 20.55], [6.68, 3.89, 22.3], [-2.27, 6.47, 24.27], [6.71, 1.29, 6.69], [-0.0, 7.74, 8.46], [4.47, 2.58, 10.23], [6.71, 1.29, 13.7], [4.47, 0.0, 15.48], [4.47, 2.58, 17.26], [6.68, 1.3, 20.58], [4.43, 0.0, 22.3], [4.42, 2.61, 24.07], [4.47, 5.16, 6.69], [2.23, 3.87, 8.46], [2.24, 6.46, 10.23], [4.47, 5.16, 13.7], [2.24, 3.87, 15.48], [2.24, 6.46, 17.26], [4.48, 5.19, 20.54], [2.21, 3.88, 22.19], [2.21, 6.43, 24.06], [5.15, 2.18, 39.39], [3.66, 1.32, 37.18], [3.66, 3.04, 35.89], [5.15, 2.18, 34.59], [3.65, 1.32, 32.38], [5.15, 2.18, 30.21], [3.66, 3.04, 28.91], [3.67, 1.33, 27.61], [-0.82, 2.18, 39.39], [6.64, 1.32, 37.18], [6.64, 3.04, 35.89], [-0.82, 2.18, 34.59], [6.64, 1.32, 32.38], [-0.82, 2.18, 30.21], [6.64, 3.05, 28.9], [6.64, 1.32, 27.63], [2.16, 2.18, 39.39], [0.68, 1.32, 37.18], [0.68, 3.04, 35.89], [2.16, 2.18, 34.59], [0.67, 1.32, 32.38], [2.17, 2.18, 30.2], [0.68, 3.04, 28.91], [0.67, 1.34, 27.61], [2.16, 7.34, 39.39], [0.68, 6.49, 37.18], [5.15, 0.46, 35.89], [2.16, 7.35, 34.59], [0.67, 6.48, 32.38], [2.17, 7.35, 30.21], [5.15, 0.46, 28.9], [0.69, 6.49, 27.61], [-3.8, 7.34, 39.39], [3.66, 6.49, 37.18], [8.13, 0.46, 35.89], [-3.8, 7.35, 34.59], [3.65, 6.48, 32.38], [-3.79, 7.35, 30.19], [8.14, 0.46, 28.9], [3.64, 6.49, 27.61], [-0.82, 7.34, 39.39], [-2.31, 6.49, 37.18], [2.17, 0.46, 35.89], [-0.82, 7.35, 34.59], [-2.31, 6.48, 32.38], [-0.82, 7.34, 30.19], [2.17, 0.46, 28.87], [-2.31, 6.49, 27.56], [3.66, 4.76, 39.39], [2.17, 3.9, 37.18], [2.17, 5.62, 35.89], [3.66, 4.76, 34.59], [2.16, 3.9, 32.38], [3.66, 4.77, 30.2], [2.17, 5.63, 28.91], [2.17, 3.91, 27.63], [-2.31, 4.76, 39.39], [5.15, 3.9, 37.18], [5.15, 5.62, 35.89], [-2.31, 4.76, 34.59], [5.14, 3.9, 32.38], [-2.31, 4.77, 30.19], [5.15, 5.62, 28.87], [5.14, 3.89, 27.61], [0.67, 4.76, 39.39], [-0.82, 3.9, 37.18], [-0.82, 5.62, 35.89], [0.67, 4.76, 34.59], [-0.82, 3.9, 32.38], [0.67, 4.77, 30.2], [-0.81, 5.62, 28.87], [-0.81, 3.89, 27.61]], "relaxed_positions_A": [[2.23, 1.29, 6.69], [4.47, 7.74, 8.46], [-0.0, 2.58, 10.23], [2.24, 1.29, 13.7], [0.0, 0.0, 15.48], [0.0, 2.58, 17.26], [2.13, 1.17, 21.07], [9.12, -0.12, 23.93], [0.07, 2.89, 24.53], [-0.0, 5.16, 6.69], [6.71, 3.87, 8.46], [-2.24, 6.46, 10.23], [0.0, 5.16, 13.7], [6.71, 3.87, 15.48], [-2.24, 6.46, 17.26], [0.17, 5.05, 20.73], [6.79, 3.74, 22.35], [-1.76, 6.18, 24.15], [6.71, 1.29, 6.69], [-0.0, 7.74, 8.46], [4.47, 2.58, 10.23], [6.71, 1.29, 13.7], [4.47, 0.0, 15.48], [4.47, 2.58, 17.26], [7.07, 1.08, 20.97], [4.62, -0.02, 22.33], [4.68, 2.44, 24.41], [4.47, 5.16, 6.69], [2.23, 3.87, 8.46], [2.24, 6.46, 10.23], [4.47, 5.16, 13.7], [2.24, 3.87, 15.48], [2.24, 6.46, 17.26], [4.52, 5.31, 21.09], [2.38, 3.78, 22.56], [1.98, 6.23, 24.52], [5.06, 2.24, 38.92], [3.57, 1.38, 36.71], [3.57, 3.1, 35.42], [5.06, 2.24, 34.11], [3.57, 1.37, 31.91], [5.04, 2.25, 29.72], [3.58, 3.09, 28.42], [3.58, 1.36, 27.13], [-0.9, 2.24, 38.92], [6.55, 1.38, 36.71], [6.55, 3.1, 35.42], [-0.9, 2.24, 34.11], [6.55, 1.37, 31.91], [-0.92, 2.24, 29.71], [6.54, 3.09, 28.42], [6.57, 1.36, 27.19], [2.08, 2.24, 38.92], [0.59, 1.38, 36.71], [0.59, 3.1, 35.42], [2.08, 2.24, 34.11], [0.59, 1.37, 31.91], [2.06, 2.23, 29.7], [0.58, 3.09, 28.42], [0.6, 1.35, 27.1], [2.08, 7.4, 38.92], [0.59, 6.54, 36.71], [5.06, 0.52, 35.42], [2.08, 7.4, 34.11], [0.59, 6.54, 31.91], [2.06, 7.41, 29.71], [5.06, 0.52, 28.42], [0.62, 6.53, 27.17], [-3.89, 7.4, 38.92], [3.57, 6.54, 36.71], [8.04, 0.52, 35.42], [-3.89, 7.4, 34.11], [3.57, 6.54, 31.91], [-3.9, 7.4, 29.68], [8.04, 0.51, 28.41], [3.59, 6.54, 27.09], [-0.9, 7.4, 38.92], [-2.39, 6.54, 36.71], [2.08, 0.52, 35.42], [-0.9, 7.4, 34.11], [-2.4, 6.54, 31.91], [-0.92, 7.41, 29.68], [2.08, 0.51, 28.37], [-2.39, 6.54, 27.04], [3.57, 4.82, 38.92], [2.08, 3.96, 36.71], [2.08, 5.68, 35.42], [3.57, 4.82, 34.11], [2.08, 3.96, 31.91], [3.57, 4.84, 29.7], [2.09, 5.69, 28.42], [2.1, 3.95, 27.23], [-2.39, 4.82, 38.92], [5.06, 3.96, 36.71], [5.06, 5.68, 35.42], [-2.39, 4.82, 34.11], [5.06, 3.96, 31.91], [-2.41, 4.83, 29.68], [5.06, 5.68, 28.37], [5.07, 3.95, 27.13], [0.59, 4.82, 38.92], [-0.9, 3.96, 36.71], [-0.9, 5.68, 35.42], [0.59, 4.82, 34.11], [-0.9, 3.96, 31.91], [0.57, 4.83, 29.7], [-0.91, 5.68, 28.38], [-0.89, 3.94, 27.17]], "largest_force_eV_per_A": 0.053}, "notes_on_the_results": {"warnings": ["The joined cell has rearranged, moving an atom of Ca in CaI₂ by 1.5 Å, and another search could end elsewhere."]}, "run_times": ["structure search with the learned potential PET-MAD and D3 (108 atoms): 79 s on 16 vCPUs (Intel Xeon).", "r²SCAN+rVV10 potentials and edges of a bulk crystal in our DFT code (3 atoms): 3 s on 16 vCPUs (AMD EPYC).", "HSE06 band edges of a bulk crystal in our DFT code (3 atoms): 5 s on 16 vCPUs (AMD EPYC).", "r²SCAN+rVV10 relaxation of a slab in our DFT code, 7 runs (36 to 108 atoms): 14 to 2,078 s each on 16 vCPUs (AMD EPYC, Intel Xeon).", "r²SCAN+rVV10 single point of a slab in our DFT code, 5 runs (36 to 108 atoms): 17 to 319 s each on 16 vCPUs (AMD EPYC, Intel Xeon)."]}